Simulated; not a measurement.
{"formula": "FrK2CoO2", "space_group": "I4/mmm", "property": "band gap", "method": {"name": "HSE06, without phonons or spin–orbit coupling, but for the values that name the coupling", "program": "dft", "known_error": "In our tests on 44 magnetic insulators of 3d metals, HSE06 missed the measured gap, mostly an edge of absorption, by 0.7 eV on average, and was usually too wide."}, "notes": ["Whether the gap is direct is judged in the zone of the magnetic cell, which is twice as large as the crystal's primitive cell and folds its bands.", "That is with the moments along c, and is only an estimate, since a magnet's band edges may be other states in the two methods.", "The remaining notes are on the crystal's structure and ground state.", "Nearly all the compounds of Fr from which the hull is built are copies of like elements' compounds, so a missing competing phase is likelier than usual.", "r²SCAN can choose the wrong magnetic order, or give one to a crystal that really has none."], "caution": "The crystal's structure or ground state is in some doubt; see the notes after the results.", "structure": {"cell": {"a": 5.252, "c": 9.967}, "sites": [["Fr", "2a", 0, 0, 0], ["K", "4d", 0, 0.5, 0.25], ["Co", "2b", 0, 0, 0.5], ["O", "4e", 0, 0, 0.3249]], "relaxed_in": "r²SCAN", "starting_structure": "a guess, made by putting other elements into another crystal's structure, with its cell estimated from like compounds, by learned potentials and a fit to DFT's volumes"}, "values": {"band_gap_eV": 2.49, "gap_type": "direct", "least_direct_gap_eV": 2.49, "band_gap_with_spin_orbit_eV": 2.47}, "ground_state": {"method": "r²SCAN", "program": "dft", "energy_above_hull_meV_per_atom": 0, "band_gap_eV": 1.16, "band_gap_with_spin_orbit_eV": 1.14, "magnetic_order": "antiferromagnetic"}, "notes_on_the_results": {"notes": ["The gap with spin–orbit coupling is HSE06's, less the 0.02 eV that the coupling takes from the gap in r²SCAN on this structure.", "The remaining notes are on the crystal's structure and ground state.", "In rougher runs, whose k-points may differ, another magnetic order lies only 0.2 meV per Co above the one that is given, and has a gap in r²SCAN that is about 0.3 eV wider."]}, "run_times": {"this_property": ["HSE06 single point with band energies (12 atoms, 30 k-points, bands at 7 k-points, spin-polarised): 39 s on 32 vCPUs (Intel Xeon)."]}}